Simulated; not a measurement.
{"title": "Diffusion of He through MoSi₂, as an interstitial", "series": ["He in silicides, between the sites", "Light impurities in MoSi₂, between the sites"], "method": "Plane-wave PAW DFT in VASP 6.6.1, in a neutral periodic cell of the ideal crystal, of fixed size, with no spin–orbit coupling. The supercells have no spin, though PBEsol tested the guest's main structures for a moment. The learned potentials PET-MAD-S 1.6 and PET-OMAD-S 1.0 proposed structures and shaped the optimiser's steps, and give none of the values. r²SCAN relaxed them with quicker settings: a coarse 2×2×2 k-mesh, a smearing of 0.2 eV, a cutoff of 400 eV, and softer PAW datasets, some with fewer semicore shells. Those also gave the guest's force constants, by central differences with the host held still. Its final energies are single points at 500 eV, with the recommended or harder datasets, on a 4×4×4 mesh in the coarse mesh's density (Harris's energy), extrapolated from a smearing of 0.1 eV to none. For those each structure was given any symmetry that it had within 0.1 Å, and stretched to those datasets' lattice, which was relaxed at 800 eV. r²SCAN+rVV10, PBEsol and RPBE gave single points at those structures on the coarse mesh, stretched to each one's own lattice (for r²SCAN+rVV10 only to first order, by the pressure), and take r²SCAN's correction for the mesh and its force constants. Each relaxed its own gases and elements.", "search": "Between them the potentials found 20 forms and tried 124 paths. r²SCAN's runs on those that could matter numbered 95 for single points, 3 for relaxations and 12 for searches for saddles. Each new saddle that converged was followed down to its ends. Twenty random cases were searched again, harder and from another seed but with the same potentials. They gave no path that was over 0.02 eV (1%) lower. The guest may push out a host atom that stays near, but the crystal has no other defect. In a real film, grain boundaries are often much faster than the lattice.", "definitions": "A migration barrier is the highest saddle of the lowest path found on which the guest can travel without end in those directions, over its lowest form. Directions are on the conventional cell's three axes. The diffusivity is a lone interstitial's, from harmonic transition-state theory for each hop found, summed over the crystal's network of them. It counts only the guest's own vibrations, and leaves out the host's, tunnelling, recrossing, expansion, melting and changes of phase. The theory fails where a barrier is under a few kT, and an error of 0.1 eV is 0.75 decades at 400 °C. The activation energy and D₀ are those of the tangent to ln D against 1/kT. The permeability is the interstitials' steady flux times a film's thickness, with 1 bar of each named gas on one side and no guest on the other. It assumes a dilute solution, surfaces in equilibrium with the gases, and that no compound of the guest forms, so under a reactive gas it's only a coefficient, to be scaled down to the guest's real activity. A relaxation volume is the defect's swelling of the crystal at a fixed shape: the rise in the cell's pressure times its volume, over the bulk modulus for an even scaling of the perfect crystal. A free crystal's can differ much where the crystal is anisotropic or its atoms shift under pressure, and a small one even in sign. The strain energy is roughly what the even swelling would release, and hasn't been taken off.", "known_errors": "We found no sound measurement for this sort of guest and host, so these values are unchecked. In tests, a still finer mesh moved barriers by up to 0.04 eV (3%) in eight cases, harder datasets at 600 eV by up to 0.01 eV (1%) in six, and a self-consistent density by as much in five. The fine mesh's own correction can be 0.2 eV (about 10%), so the path that the coarse one chose may not be quite the lowest. The cell's size wasn't tested. Relaxation volumes come from the coarse mesh, and were up to 12% off for five interstitials, and probably about 20% for copper's vacancy, though one doubtful test gave 50%. A hop that seemed to lie well under the highest had only one single point, which can miss its top.", "doubts": ["Some of these results are doubtful; see the notes after them."], "host": {"name": "MoSi₂", "structure": "tetragonal MoSi₂ type", "space_group": "I4/mmm (139)", "r²SCAN lattice constants, Å": [3.204, 3.204, 7.823], "r²SCAN bulk modulus, under a uniform stretch with no relaxation, GPa": 222, "supercell": "192 sites, about 15 Å or more from their images", "formation energy, eV per atom": {"r²SCAN": -0.46, "r²SCAN+rVV10": -0.49, "PBEsol": -0.6, "RPBE": -0.47}, "r²SCAN mean Bader charges, e": {"Mo": 0.13, "Si": -0.07}}, "traps": "In r²SCAN, the Mo vacancy binds this guest by 4.44 eV. In r²SCAN, the Si vacancy binds this guest by 4.18 eV. With vacancies in equilibrium, r²SCAN has at most about 10^-14 of the guests as interstitials at 400 °C. So a measured diffusivity would be that much lower, unless the guest moves faster with vacancies, which wasn't calculated. Such traps lower the effective diffusivity, but not the steady permeation by interstitials.", "values": {"migration barrier within the (0 0 1) plane, eV": {"static": {"r²SCAN": 0.3, "r²SCAN+rVV10": 0.31, "PBEsol": 0.4, "RPBE": 0.35}, "with zero-point energies": {"r²SCAN": 0.24, "r²SCAN+rVV10": 0.26, "PBEsol": 0.35, "RPBE": 0.29}}, "agreement": "r²SCAN, r²SCAN+rVV10, PBEsol and RPBE put the lowest static barrier from 0.30 to 0.40 eV, a spread of 33% of r²SCAN's value. Only r²SCAN is at its own minimum and saddle, which may explain part of that.", "directions": "No way in all three dimensions was established.", "diffusivity in the fastest direction": {"direction, in r²SCAN at 400 °C": "within the (0 0 1) plane", "log₁₀ D, with D in m²/s": {"100 °C": {"r²SCAN": -9.8, "r²SCAN+rVV10": -9.8, "PBEsol": -10.9, "RPBE": -10.3}, "400 °C": {"r²SCAN": -8.4, "r²SCAN+rVV10": -8.4, "PBEsol": -8.7, "RPBE": -8.5}, "800 °C": {"r²SCAN": -7.8, "r²SCAN+rVV10": -7.8, "PBEsol": -7.8, "RPBE": -7.8}}, "activation energy at 400 °C, eV": {"r²SCAN": 0.22, "r²SCAN+rVV10": 0.22, "PBEsol": 0.36, "RPBE": 0.27}, "log₁₀ D₀ at 400 °C, with D₀ in m²/s": {"r²SCAN": -6.8, "r²SCAN+rVV10": -6.7, "PBEsol": -6.0, "RPBE": -6.5}}, "log₁₀ of the permeability in the fastest direction, in atoms m⁻¹ s⁻¹": {"under He": {"100 °C": {"r²SCAN": -67.0, "r²SCAN+rVV10": -67.0, "PBEsol": -62.7, "RPBE": -65.4}, "400 °C": {"r²SCAN": -29.9, "r²SCAN+rVV10": -29.9, "PBEsol": -27.5, "RPBE": -29.0}, "800 °C": {"r²SCAN": -12.7, "r²SCAN+rVV10": -12.7, "PBEsol": -11.2, "RPBE": -12.1}}}}, "the lowest form, in r²SCAN": {"form": "The guest lies 1.73 Å from the nearest site, which is one of Si.", "guest's nearest atoms' distances, Å": {"Si": [1.91, 1.91, 1.91, 1.91]}, "guest's Bader charge, e": -0.28, "guest's Bader volume, Å³": 3.5, "quanta of the guest's vibrations, meV": [88, 93, 93], "relaxation volume, Å³": 7.8, "strain energy of the fixed cell, eV": 0.02, "atoms around the guest (x y z from it, Å)": "Si 0.00 -1.77 -0.72; Si -1.77 0.00 0.72; Si 0.00 1.77 -0.72; Si 1.77 0.00 0.72; Mo 0.00 1.62 1.97; Mo 1.62 0.00 -1.97; Mo -1.62 0.00 -1.97; Mo 0.00 -1.62 1.97"}, "the highest saddle for travel within the (0 0 1) plane, in r²SCAN": {"on a hop in which": "the guest moves 1.3 Å", "form": "The guest lies 1.31 Å from the nearest site, which is one of Si.", "guest's nearest atoms' distances, Å": {"Si": [1.7, 1.82]}, "guest's Bader charge, e": -0.24, "guest's Bader volume, Å³": 3.7, "quanta of the guest's vibrations across the path, meV": [66, 99], "relaxation volume, Å³": 8.6, "strain energy of the fixed cell, eV": 0.02, "atoms around the guest (x y z from it, Å)": "Si -1.49 0.69 0.46; Si 0.63 -1.40 -0.97; Si 2.12 0.44 0.49; Mo 0.55 -1.23 1.84; Si 0.44 2.08 -0.89; Mo -1.19 0.50 -2.20; Mo 0.44 2.05 1.74; Si -1.10 -2.72 0.47; Mo 2.05 0.43 -2.15; Si -2.72 -1.14 -0.89; Si -1.10 0.43 3.02; Mo -2.72 -1.12 1.74"}, "path": {"about": "These hops can be repeated without end, with any steps between forms that differ by under 0.35 Å, which are taken to have no barrier and aren't listed. Energies here are r²SCAN's with the quicker settings, which can be 0.1 eV or more off, over form A, which is the lowest. A form with no energy wasn't fully relaxed in DFT, and its shape may be a learned potential's.", "forms": {"A": {"energy, eV": 0.0, "form": "The guest lies 1.73 Å from the nearest site, which is one of Si.", "guest's nearest atoms' distances, Å": {"Si": [1.91, 1.91, 1.91, 1.91]}}, "B": {"energy, eV": 0.21, "form": "The guest lies 1.06 Å from the nearest site, which is one of Si.", "guest's nearest atoms' distances, Å": {"Si": [1.59, 2.0], "Mo": [2.0]}}}, "hops": [{"from": "A", "to": "B", "in which": "the guest moves 1.3 Å", "top, eV": 0.29}, {"from": "B", "to": "A", "in which": "the guest moves 1.3 Å", "top, eV": 0.29}]}, "notes_on_the_results": {"doubts": ["Vacancies' energies converge slowly with the cell's size in MoSi₂ and WSi₂. "]}, "run_times": ["a perfect crystal, relaxed in r²SCAN in VASP, 4 runs (1 to 3 atoms): 74 to 603 s each on 32 vCPUs (AMD EPYC, Intel Xeon).", "a perfect crystal, relaxed in PBEsol in VASP, 3 runs (1 to 3 atoms): 35 to 330 s each on 32 vCPUs (AMD EPYC).", "a perfect crystal, relaxed in RPBE in VASP, 3 runs (1 to 3 atoms): 33 to 336 s each on 32 vCPUs (AMD EPYC, Intel Xeon).", "a perfect crystal, relaxed in r²SCAN+rVV10 in VASP, 3 runs (1 to 3 atoms): 50 to 656 s each on 32 vCPUs (AMD EPYC).", "a reference gas, relaxed in r²SCAN in VASP, with its vibrations (1 atoms): 48 s on 16 vCPUs (AMD EPYC).", "a reference gas, relaxed in PBEsol in VASP, with its vibrations (1 atoms): 33 s on 16 vCPUs (AMD EPYC).", "a reference gas, relaxed in RPBE in VASP, with its vibrations (1 atoms): 43 s on 16 vCPUs (AMD EPYC).", "a reference gas, relaxed in r²SCAN+rVV10 in VASP, with its vibrations (1 atoms): 65 s on 16 vCPUs (AMD EPYC).", "single points in r²SCAN and r²SCAN+rVV10 in VASP, with Bader charges by critic2, and r²SCAN's levels on the fine mesh, 7 runs (192 to 193 atoms): 5,905 to 14,767 s each on 32 vCPUs (AMD EPYC, Intel Xeon).", "a PBEsol single point in VASP, on the coarse mesh, 7 runs (192 to 193 atoms): 1,462 to 2,039 s each on 16 vCPUs (AMD EPYC, Intel Xeon).", "a RPBE single point in VASP, on the coarse mesh, 7 runs (192 to 193 atoms): 1,788 to 3,229 s each on 16 vCPUs (AMD EPYC, Intel Xeon).", "a search for forms and paths with the learned potential PET-MAD-S 1.6, which only proposes structures (193 atoms): 3,482 s on 8 vCPUs (AMD EPYC).", "a search for forms and paths with the learned potential PET-OMAD-S 1.0, which only proposes structures (193 atoms): 1,010 s on 8 vCPUs (AMD EPYC).", "the choice of the next runs, with any further paths from the learned potential PET-MAD-S 1.6, 16 runs: 2 to 1,357 s each on 4 vCPUs (AMD EPYC, Intel Xeon).", "a r²SCAN single point in VASP, to screen a proposed structure, 95 runs (193 atoms): 996 to 4,785 s each on 16 vCPUs (AMD EPYC, Intel Xeon).", "a r²SCAN relaxation in VASP, with the guest's force constants, 3 runs (193 atoms): 7,803 to 11,425 s each on 32 vCPUs (AMD EPYC, Intel Xeon).", "a r²SCAN search for a saddle in VASP, with the guest's force constants and a descent to its ends, 9 runs (193 atoms): 5,290 to 27,296 s each on 32 vCPUs (AMD EPYC, Intel Xeon).", "a r²SCAN search for a saddle in VASP, from an elastic band, with the guest's force constants and a descent to its ends, 3 runs (193 atoms): 20,925 to 26,818 s each on 32 vCPUs (AMD EPYC, Intel Xeon).", "PBEsol single points in VASP, with and without spin, 2 runs (193 atoms): 4,468 to 4,580 s each on 16 vCPUs (AMD EPYC)."]}